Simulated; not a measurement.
{"formula": "Y3Ta2N6", "space_group": "I4/mmm", "property": "Bader charges", "method": {"name": "r²SCAN, with Bader's analysis of the density", "program": "our DFT code", "known_error": "In our tests on over 100 crystals, our DFT code's and VASP's mean charges of an element differed by 0.01 e in the median, and by about 0.3 e at most, in perchlorates, where our DFT code's match a calculation with all the electrons."}, "notes": ["Sites are numbered by element in the order of the structure's list, and are given only where an element's atoms differ by 0.05 e or more.", "A Bader charge is not an oxidation state: in a salt it's usually smaller, and in an alloy it also counts how the atoms share the space.", "Our own script averages the atoms' charges, and gives any maximum of the density on a bond between two like atoms of a non-metal or metalloid to those atoms.", "Electrons between the atoms, as in an electride, count as an atom's unless the density has a maximum there.", "The values leave out spin–orbit coupling."], "structure": {"cell": {"a": 3.992, "c": 18.95}, "sites": [["Y", "2a", 0, 0, 0], ["Y", "4e", 0, 0, 0.1793], ["Ta", "4e", 0, 0, 0.399], ["N", "4e", 0, 0, 0.2972], ["N", "8g", 0, 0.5, 0.0834]], "relaxed_in": "r²SCAN", "starting_structure": "a guess, made by putting other elements into another crystal's structure, and relaxing or resizing it with learned potentials"}, "values": {"mean_charges_e": {"Y": 2.03, "Ta": 2.35, "N": -1.8}, "charges_of_unlike_sites_e": {"N1": -1.76, "N2": -1.82}, "mean_basin_volumes_Å3": {"Y": 13.6, "Ta": 11.0, "N": 14.7}}, "ground_state": {"method": "r²SCAN", "program": "our DFT code", "energy_above_hull_meV_per_atom": 115, "magnetic_order": "none"}, "run_times": {"this_property": ["Our DFT code, r²SCAN single point with Bader charges (11 atoms, 675 k-points): 20 s on 4 vCPUs (AMD EPYC)."]}}